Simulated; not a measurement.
{"material": "P4/mbm V₃B₂(100) on Pnnm FeP₂(001)", "family": "metals on semiconductors and insulators", "design": {"substrate": "FeP2", "film": "V3B2", "fit": 1}, "method": "One abrupt interface between two stoichiometric slabs in vacuum, at 0 K, with the film strained to the substrate. Indices are on the axes of each space group's standard setting. Each crystal was relaxed beforehand in r²SCAN+rVV10 in VASP. The learned potential PET-MAD ranked its faces and endings, and with D3 chose the arrangement, and but for magnetic metals and some other magnets set the film's thinning and inner displacements and each slab's far face, which DFT holds as they are. r²SCAN+rVV10 in our DFT code (PAW, 480 eV, dipole correction) relaxed up to 6 Å on each side of the interface, and the same atoms of each slab alone, for up to three pairs of endings. The values are those of the pair with the highest work of separation less the cost of its two cuts, which is the potential's less what the bare slabs gain in DFT. Band edges are those of the unstrained bulk crystals in HSE06, plus any spin–orbit shift from r²SCAN in VASP, lined up by the atoms' potentials in each slab's middle, and followed to the interface along any field there.", "check_against_measurements": {"summary": "The barriers were compared with published measurements on 249 pairs, whatever face was measured and with a pair's two barriers related by its measured gap, and were 0.45 eV off for electrons and 0.53 for holes (root mean square), with the largest misses on wide gaps. Their differences between two substrates under one metal beat predicting none, though for electrons only narrowly without the gaps of over 5 eV, but those between two metals on one substrate didn't: they were 0.44 eV off against 0.38, though 70% of those measured at 0.2 eV or more had the right sign. The works were compared with those of 62 pairs, mostly from liquid drops on ceramics or glass and then raised by 28% (the median by which the solid metals' calculated surface energies exceed their liquids' measured surface tensions), and were 0.76 J/m² too high on average, most of all on nitrides, SiC and diamond, and their differences were worse than predicting none (1.04 against 0.54 J/m²). The dipole is unchecked. Where two metals' barriers were calculated to differ by 0.65 eV or more, the measured difference was typically a third of that, so a ranking of metals is the calculation's, and may not hold in real contacts. The 25 electron barriers that were calculated at 0.6 eV or less, with 1.5 eV or more for holes, were 0.5 eV too low on average. About a fifth of the library was added after this comparison: most of its magnets, ordered alloys and semimetals, every crystal of over 24 atoms, and those with Pr, Nd or a noble gas. Eleven electron barriers with those metals, seven of them Cr's, were then 0.77 eV off, or 0.43 without Cr on BN, which was 2.2 eV too low. Three more were stopped unfinished.", "properties": {"electron barrier": {"bar": "missed, with an error in a change of substrate of 0.63 eV, against a bar of 0.40 and 1.31 for predicting no change", "least_change_taken_as_resolved": "0.65 eV"}, "hole barrier": {"bar": "missed, with an error in a change of substrate of 0.80 eV, against a bar of 0.40 and 1.71 for predicting no change", "least_change_taken_as_resolved": "0.8 eV"}}, "failed": {"a barrier's change between two metals on one substrate": "an error of 0.44 eV, against a bar of 0.40 and 0.38 for predicting no change", "work of separation": "an error in a change of 1.04 J/m², against a bar of 0.45 and 0.54 for predicting no change"}}, "known_limit": "Against measurements of liquid metals on crystals with a gap, this method's works of separation did worse than predicting no change. They are those of ideal, clean faces, and can be many times the measured ones, above all on diamond, SiC and nitrides.", "warnings": ["Nothing tests how far the two crystals would react in time, or whether this interface could be grown. Other faces, endings or oxygen contents can give very different values."], "caution": "Some of these results are doubtful; see the notes after them.", "substrate": {"formula": "FeP2", "space_group": "Pnnm", "lattice_lengths_A": [4.918, 5.621, 2.711], "face": "(001)", "cells_in_the_ending": 1, "outer_planes_before_relaxing": "FeP₂, FeP₂ at 1.4 Å, FeP₂ at 2.7 Å", "on_the_relaxed_bare_face": "each element's outermost atom lies at a depth of 0.0 Å for P and 0.0 Å for Fe", "hse06_gap_eV": 1.61, "r2scan_rvv10_gap_without_spin_orbit_coupling_eV": 0.68, "spin_orbit_coupling_included": false, "bare_ionisation_energy_eV": 5.74, "bare_electron_affinity_eV": 4.13}, "film": {"formula": "V3B2", "space_group": "P4/mbm", "lattice_lengths_A": [5.698, 5.698, 3.003], "face": "(100)", "cells_in_the_ending": 1, "outer_planes_before_relaxing": "V, B at 0.6 Å, V at 1.0 Å, V at 1.8 Å", "on_the_relaxed_bare_face": "each element's outermost atom lies at a depth of 0.0 Å for V and 0.7 Å for B", "note": "The lattice lengths are the unstrained crystal's, and the bare levels the strained film's.", "bare_work_function_eV": 3.61}, "fit": "5 cells of V₃B₂(100) on 3 of FeP₂(001), with [010] along [010], in 82.9 Å² and 253 atoms; the film is strained by −1.4% and −1.7% in the plane and +0.7% along its normal", "values": {"electron_barrier_eV": 0.75, "hole_barrier_eV": 0.87, "work_of_separation_J_per_m2": 5.38, "shortest_distance_across_A": 1.96, "interface_dipole_eV": -1.27}, "standard_errors": {}, "definitions": {"electron_barrier_eV": "The substrate's conduction edge less the Fermi level.", "hole_barrier_eV": "The Fermi level less the substrate's valence edge.", "work_of_separation_J_per_m2": "The energy to part the interface into two relaxed slabs, with the film still strained.", "shortest_distance_across_A": "The shortest distance between an atom of the substrate and one of the film.", "interface_dipole_eV": "How far joining raises the film's levels against the substrate's, from where a common vacuum level puts them."}, "search": ["the learned potential PET-MAD, with D3's dispersion, relaxed 30 placings of 3 pairs of endings, and has a work of separation of 5.29 J/m² for this one", "FeP₂ ends, before relaxing and in one cell of its face, in FeP₂, FeP₂ at 1.4 Å, FeP₂ at 2.7 Å", "V₃B₂ ends, before relaxing and in one cell of its face, in V, B at 0.6 Å, V at 1.0 Å, V at 1.8 Å"], "other_endings": ["in the same DFT with V₃B₂ ending in V, B at 0.4 Å, V at 1.0 Å, B at 1.6 Å, which ranks 1.31 J/m² behind: electron barrier 0.55 eV, hole barrier 1.06 eV, dipole −0.48 eV and work of separation 4.19 J/m², with a bare work function of 4.20 eV for V₃B₂ and B–Fe nearest across (its joined cell's furthest atom, of P, moved 0.64 Å; less sure, for a field in a slab and states deep in a bare slab's gap)", "in the same DFT with V₃B₂ ending in B, V at 0.4 Å, V at 1.2 Å, B at 1.6 Å, which ranks 1.38 J/m² behind: electron barrier 0.81 eV, hole barrier 0.80 eV, dipole −0.29 eV and work of separation 4.02 J/m², with a bare work function of 4.65 eV for V₃B₂ and B–Fe nearest across (its joined cell's furthest atom, of P, moved 1.30 Å; less sure, for states deep in a bare slab's gap and a rearranged joined cell)"], "bonding": "shortest distance across 1.96 Å (B–Fe, the film's atom first); contacts within 1.17 times their covalent radii and 0.7 Å of both atoms' shortest: B–Fe 6.0 per nm² at 1.96–2.21 Å, B–P 6.0 per nm² at 2.01–2.23 Å, V–P 41.0 per nm² at 2.21–2.86 Å, V–Fe 12.1 per nm² at 2.31–2.95 Å", "structure": {"cell_A": [[0.0, 5.621, 0.0], [-14.755, 0.0, 0.0], [0.0, 0.0, 48.0]], "symbols": "Fe P P Fe P P Fe P P Fe P P Fe P P Fe P P Fe P P Fe P P Fe P P Fe P P Fe P P Fe P P Fe P P Fe P P Fe P P Fe P P Fe P P Fe P P Fe P P Fe P P Fe P P Fe P P Fe P P Fe P P Fe P P Fe P P Fe P P Fe P P Fe P P Fe P P Fe P P Fe P P Fe P P Fe P P Fe P P Fe P P Fe P P Fe P P Fe P P Fe P P Fe P P Fe P P Fe P P Fe P P Fe P P Fe P P Fe P P Fe P P Fe P P Fe P P Fe P P B V V B V B V V B V B V V B V B V V B V B V V B V B V V B V B V V B V B V V B V B V V B V B V V B V B V V B V B V V B V B V V B V B V V B V B V V B V B V V B V B V V B V B V V B V B V V B V B V V B V", "substrate_atoms": 153, "positions_from_the_learned_potential_A": [[-9.83, 0.0, 7.34], [-5.71, 3.6, 7.32], [-9.04, 2.02, 7.33], [-7.38, 2.81, 8.55], [-8.21, 4.89, 8.52], [-6.53, 0.74, 8.52], [-9.83, 0.0, 9.95], [-5.76, 3.56, 9.93], [-9.0, 2.07, 9.93], [-7.38, 2.81, 11.27], [-8.22, 4.89, 11.27], [-6.54, 0.73, 11.27], [-9.84, 0.0, 12.61], [-5.76, 3.55, 12.61], [-9.0, 2.08, 12.61], [-7.38, 2.81, 13.97], [-8.22, 4.89, 13.97], [-6.54, 0.73, 13.97], [-9.84, 0.0, 15.32], [-5.76, 3.55, 15.32], [-9.0, 2.08, 15.32], [-7.38, 2.81, 16.68], [-8.22, 4.89, 16.68], [-6.54, 0.73, 16.68], [-9.84, 0.0, 18.03], [-5.76, 3.55, 18.03], [-9.0, 2.08, 18.03], [-7.38, 2.81, 19.39], [-8.22, 4.89, 19.39], [-6.54, 0.73, 19.39], [-9.84, 0.0, 20.74], [-5.76, 3.55, 20.74], [-9.0, 2.08, 20.74], [-7.38, 2.81, 22.1], [-8.22, 4.89, 22.1], [-6.54, 0.73, 22.1], [-9.84, 0.0, 23.45], [-5.76, 3.55, 23.45], [-9.0, 2.08, 23.45], [-7.35, 2.82, 24.83], [-8.19, 4.89, 24.82], [-6.51, 0.75, 24.82], [-9.85, 0.0, 26.0], [-5.82, 3.56, 26.28], [-8.96, 2.03, 26.18], [-7.4, 2.86, 27.63], [-9.01, 4.6, 27.67], [-6.42, 0.88, 27.67], [-10.36, 5.43, 29.37], [-6.17, 3.78, 29.22], [-9.11, 1.59, 30.27], [-4.92, 0.0, 7.34], [-0.79, 3.6, 7.32], [-4.12, 2.02, 7.33], [-2.46, 2.81, 8.55], [-3.29, 4.89, 8.52], [-1.62, 0.74, 8.52], [-4.92, 0.0, 9.95], [-0.84, 3.56, 9.93], [-4.08, 2.07, 9.93], [-2.46, 2.81, 11.27], [-3.3, 4.89, 11.27], [-1.62, 0.73, 11.27], [-4.92, 0.0, 12.61], [-0.84, 3.55, 12.61], [-4.08, 2.08, 12.61], [-2.46, 2.81, 13.97], [-3.3, 4.89, 13.97], [-1.62, 0.73, 13.97], [-4.92, 0.0, 15.32], [-0.84, 3.55, 15.32], [-4.08, 2.08, 15.32], [-2.46, 2.81, 16.68], [-3.3, 4.89, 16.68], [-1.62, 0.73, 16.68], [-4.92, 0.0, 18.03], [-0.84, 3.55, 18.03], [-4.08, 2.08, 18.03], [-2.46, 2.81, 19.39], [-3.3, 4.89, 19.39], [-1.62, 0.73, 19.39], [-4.92, 0.0, 20.74], [-0.84, 3.55, 20.74], [-4.08, 2.08, 20.74], [-2.46, 2.81, 22.1], [-3.3, 4.89, 22.1], [-1.62, 0.73, 22.1], [-4.92, 0.0, 23.45], [-0.84, 3.55, 23.45], [-4.08, 2.08, 23.45], [-2.49, 2.8, 24.84], [-3.33, 4.88, 24.83], [-1.66, 0.72, 24.76], [-4.92, 0.01, 26.27], [-0.88, 3.54, 26.16], [-4.07, 2.08, 26.29], [-2.43, 2.72, 27.68], [-3.39, 4.76, 27.65], [-1.47, 0.72, 27.44], [-4.85, 5.5, 29.24], [-0.78, 3.8, 29.11], [-3.84, 1.99, 29.44], [-14.75, 0.0, 7.34], [-10.63, 3.6, 7.32], [-13.95, 2.02, 7.33], [-12.29, 2.81, 8.55], [-13.13, 4.89, 8.52], [-11.45, 0.74, 8.52], [-14.75, 0.0, 9.95], [-10.67, 3.56, 9.93], [-13.91, 2.07, 9.93], [-12.3, 2.81, 11.27], [-13.14, 4.89, 11.27], [-11.45, 0.73, 11.27], [0.0, 0.0, 12.61], [-10.68, 3.55, 12.61], [-13.91, 2.08, 12.61], [-12.3, 2.81, 13.97], [-13.14, 4.89, 13.97], [-11.46, 0.73, 13.97], [0.0, 0.0, 15.32], [-10.68, 3.55, 15.32], [-13.91, 2.08, 15.32], [-12.3, 2.81, 16.68], [-13.14, 4.89, 16.68], [-11.46, 0.73, 16.68], [0.0, 0.0, 18.03], [-10.68, 3.55, 18.03], [-13.91, 2.08, 18.03], [-12.3, 2.81, 19.39], [-13.14, 4.89, 19.39], [-11.46, 0.73, 19.39], [0.0, 0.0, 20.74], [-10.68, 3.55, 20.74], [-13.91, 2.08, 20.74], [-12.3, 2.81, 22.1], [-13.14, 4.89, 22.1], [-11.46, 0.73, 22.1], [0.0, 0.0, 23.45], [-10.68, 3.55, 23.45], [-13.91, 2.08, 23.45], [-12.3, 2.8, 24.74], [-13.12, 4.88, 24.74], [-11.46, 0.74, 24.74], [-0.02, 5.62, 26.08], [-10.62, 3.51, 26.05], [-13.93, 2.09, 26.03], [-12.26, 2.84, 27.33], [-13.04, 4.92, 27.3], [-11.35, 0.75, 27.49], [-14.47, 5.58, 28.77], [-11.61, 3.75, 29.18], [-13.78, 2.08, 28.57], [-6.25, 3.87, 40.68], [-7.73, 5.35, 40.44], [-7.73, 2.59, 39.73], [-6.25, 0.95, 39.3], [-6.25, 4.43, 38.62], [-6.25, 2.25, 38.07], [-7.73, 0.62, 37.63], [-7.73, 3.42, 36.82], [-6.25, 5.06, 36.43], [-6.25, 1.62, 35.81], [-6.25, 3.81, 35.18], [-7.73, 5.44, 34.8], [-7.72, 2.62, 33.99], [-6.23, 0.99, 33.6], [-6.24, 4.44, 32.96], [-6.25, 2.26, 32.33], [-7.69, 0.63, 32.0], [-7.7, 3.45, 31.17], [-6.22, 5.11, 30.81], [-6.33, 1.64, 30.07], [-9.21, 3.87, 40.68], [-10.68, 5.35, 40.44], [-10.68, 2.59, 39.73], [-9.2, 0.95, 39.3], [-9.2, 4.43, 38.62], [-9.21, 2.25, 38.07], [-10.68, 0.62, 37.63], [-10.68, 3.42, 36.82], [-9.2, 5.06, 36.43], [-9.2, 1.62, 35.81], [-9.21, 3.8, 35.18], [-10.69, 5.43, 34.78], [-10.69, 2.62, 33.96], [-9.2, 0.98, 33.61], [-9.18, 4.42, 32.98], [-9.17, 2.24, 32.4], [-10.65, 0.61, 31.96], [-10.57, 3.4, 31.18], [-9.14, 5.03, 30.89], [-7.72, 5.44, 29.27], [-12.16, 3.87, 40.68], [-13.63, 5.35, 40.44], [-13.63, 2.59, 39.73], [-12.16, 0.95, 39.3], [-12.16, 4.43, 38.62], [-12.16, 2.25, 38.07], [-13.63, 0.62, 37.63], [-13.63, 3.42, 36.82], [-12.16, 5.06, 36.43], [-12.16, 1.62, 35.81], [-12.16, 3.81, 35.14], [-13.63, 5.44, 34.76], [-13.63, 2.64, 33.91], [-12.17, 0.99, 33.53], [-12.16, 4.42, 32.88], [-12.16, 2.24, 32.21], [-13.64, 0.61, 31.8], [-13.65, 3.44, 30.97], [-12.06, 5.07, 30.66], [-12.02, 1.54, 29.91], [-0.35, 3.87, 40.68], [-1.83, 5.35, 40.44], [-1.83, 2.59, 39.73], [-0.35, 0.95, 39.3], [-0.35, 4.43, 38.62], [-0.35, 2.25, 38.07], [-1.83, 0.62, 37.63], [-1.83, 3.42, 36.82], [-0.35, 5.06, 36.43], [-0.35, 1.62, 35.81], [-0.34, 3.81, 35.15], [-1.82, 5.44, 34.79], [-1.82, 2.63, 33.98], [-0.34, 1.0, 33.56], [-0.37, 4.43, 32.89], [-0.38, 2.27, 32.29], [-1.86, 0.63, 32.02], [-1.99, 3.38, 31.09], [-0.51, 5.11, 30.71], [-0.53, 1.68, 30.14], [-3.3, 3.87, 40.68], [-4.78, 5.35, 40.44], [-4.78, 2.59, 39.73], [-3.3, 0.95, 39.3], [-3.3, 4.43, 38.62], [-3.3, 2.25, 38.07], [-4.78, 0.62, 37.63], [-4.78, 3.42, 36.82], [-3.3, 5.06, 36.43], [-3.3, 1.62, 35.81], [-3.3, 3.81, 35.18], [-4.78, 5.44, 34.8], [-4.79, 2.63, 34.0], [-3.32, 1.0, 33.62], [-3.32, 4.43, 33.0], [-3.33, 2.27, 32.43], [-4.76, 0.67, 31.94], [-4.8, 3.38, 31.14], [-3.45, 4.96, 30.91], [-2.31, 0.19, 29.47]], "relaxed_positions_A": [[-9.83, 0.0, 7.34], [-5.71, 3.6, 7.32], [-9.04, 2.02, 7.33], [-7.38, 2.81, 8.55], [-8.21, 4.89, 8.52], [-6.53, 0.74, 8.52], [-9.83, 0.0, 9.95], [-5.76, 3.56, 9.93], [-9.0, 2.07, 9.93], [-7.38, 2.81, 11.27], [-8.22, 4.89, 11.27], [-6.54, 0.73, 11.27], [-9.84, 0.0, 12.61], [-5.76, 3.55, 12.61], [-9.0, 2.08, 12.61], [-7.38, 2.81, 13.97], [-8.22, 4.89, 13.97], [-6.54, 0.73, 13.97], [-9.84, 0.0, 15.32], [-5.76, 3.55, 15.32], [-9.0, 2.08, 15.32], [-7.38, 2.81, 16.68], [-8.22, 4.89, 16.68], [-6.54, 0.73, 16.68], [-9.84, 0.0, 18.03], [-5.76, 3.55, 18.03], [-9.0, 2.08, 18.03], [-7.38, 2.81, 19.39], [-8.22, 4.89, 19.39], [-6.54, 0.73, 19.39], [-9.84, 0.0, 20.74], [-5.76, 3.55, 20.74], [-9.0, 2.08, 20.74], [-7.38, 2.81, 22.1], [-8.22, 4.89, 22.1], [-6.54, 0.73, 22.1], [-9.84, 0.0, 23.45], [-5.76, 3.55, 23.45], [-9.0, 2.08, 23.45], [-7.36, 2.81, 24.84], [-8.2, 4.89, 24.82], [-6.54, 0.74, 24.82], [-9.85, -0.03, 26.05], [-5.79, 3.56, 26.24], [-8.95, 2.02, 26.21], [-7.32, 2.87, 27.67], [-8.85, 4.67, 27.66], [-6.37, 0.85, 27.75], [-10.26, 5.39, 29.46], [-6.1, 3.69, 29.32], [-9.09, 1.55, 30.37], [-4.92, 0.0, 7.34], [-0.79, 3.6, 7.32], [-4.12, 2.02, 7.33], [-2.46, 2.81, 8.55], [-3.29, 4.89, 8.52], [-1.62, 0.74, 8.52], [-4.92, 0.0, 9.95], [-0.84, 3.56, 9.93], [-4.08, 2.07, 9.93], [-2.46, 2.81, 11.27], [-3.3, 4.89, 11.27], [-1.62, 0.73, 11.27], [-4.92, 0.0, 12.61], [-0.84, 3.55, 12.61], [-4.08, 2.08, 12.61], [-2.46, 2.81, 13.97], [-3.3, 4.89, 13.97], [-1.62, 0.73, 13.97], [-4.92, 0.0, 15.32], [-0.84, 3.55, 15.32], [-4.08, 2.08, 15.32], [-2.46, 2.81, 16.68], [-3.3, 4.89, 16.68], [-1.62, 0.73, 16.68], [-4.92, 0.0, 18.03], [-0.84, 3.55, 18.03], [-4.08, 2.08, 18.03], [-2.46, 2.81, 19.39], [-3.3, 4.89, 19.39], [-1.62, 0.73, 19.39], [-4.92, 0.0, 20.74], [-0.84, 3.55, 20.74], [-4.08, 2.08, 20.74], [-2.46, 2.81, 22.1], [-3.3, 4.89, 22.1], [-1.62, 0.73, 22.1], [-4.92, 0.0, 23.45], [-0.84, 3.55, 23.45], [-4.08, 2.08, 23.45], [-2.47, 2.81, 24.84], [-3.32, 4.89, 24.84], [-1.64, 0.74, 24.81], [-4.94, 0.02, 26.17], [-0.84, 3.58, 26.16], [-4.04, 2.1, 26.27], [-2.28, 2.9, 27.62], [-3.65, 4.74, 27.63], [-1.42, 0.87, 27.6], [-4.78, 5.42, 29.52], [-0.74, 3.64, 29.14], [-3.44, 1.56, 30.39], [-14.75, 0.0, 7.34], [-10.63, 3.6, 7.32], [-13.95, 2.02, 7.33], [-12.29, 2.81, 8.55], [-13.13, 4.89, 8.52], [-11.45, 0.74, 8.52], [-14.75, 0.0, 9.95], [-10.67, 3.56, 9.93], [-13.91, 2.07, 9.93], [-12.3, 2.81, 11.27], [-13.14, 4.89, 11.27], [-11.45, 0.73, 11.27], [0.0, 0.0, 12.61], [-10.68, 3.55, 12.61], [-13.91, 2.08, 12.61], [-12.3, 2.81, 13.97], [-13.14, 4.89, 13.97], [-11.46, 0.73, 13.97], [0.0, 0.0, 15.32], [-10.68, 3.55, 15.32], [-13.91, 2.08, 15.32], [-12.3, 2.81, 16.68], [-13.14, 4.89, 16.68], [-11.46, 0.73, 16.68], [0.0, 0.0, 18.03], [-10.68, 3.55, 18.03], [-13.91, 2.08, 18.03], [-12.3, 2.81, 19.39], [-13.14, 4.89, 19.39], [-11.46, 0.73, 19.39], [0.0, 0.0, 20.74], [-10.68, 3.55, 20.74], [-13.91, 2.08, 20.74], [-12.3, 2.81, 22.1], [-13.14, 4.89, 22.1], [-11.46, 0.73, 22.1], [0.0, 0.0, 23.45], [-10.68, 3.55, 23.45], [-13.91, 2.08, 23.45], [-12.3, 2.8, 24.78], [-13.13, 4.88, 24.78], [-11.46, 0.74, 24.77], [-0.01, 5.64, 26.17], [-10.65, 3.47, 26.14], [-13.91, 2.1, 26.13], [-12.3, 2.77, 27.46], [-13.07, 4.88, 27.38], [-11.35, 0.68, 27.54], [-14.49, 5.51, 28.88], [-11.58, 3.79, 29.22], [-13.64, 1.87, 28.94], [-6.25, 3.81, 40.79], [-7.73, 5.3, 40.56], [-7.73, 2.54, 39.85], [-6.25, 0.9, 39.41], [-6.25, 4.38, 38.74], [-6.25, 2.2, 38.19], [-7.73, 0.57, 37.74], [-7.73, 3.36, 36.94], [-6.25, 5.0, 36.55], [-6.25, 1.57, 35.92], [-6.25, 3.75, 35.3], [-7.73, 5.38, 34.92], [-7.73, 2.57, 34.11], [-6.26, 0.94, 33.74], [-6.25, 4.36, 33.1], [-6.25, 2.2, 32.46], [-7.69, 0.58, 32.12], [-7.69, 3.36, 31.29], [-6.23, 5.02, 30.97], [-6.24, 1.55, 30.18], [-9.2, 3.81, 40.79], [-10.68, 5.3, 40.56], [-10.68, 2.54, 39.85], [-9.2, 0.9, 39.41], [-9.2, 4.38, 38.74], [-9.2, 2.2, 38.19], [-10.68, 0.57, 37.74], [-10.68, 3.36, 36.94], [-9.2, 5.0, 36.55], [-9.2, 1.57, 35.92], [-9.22, 3.75, 35.29], [-10.69, 5.39, 34.89], [-10.69, 2.57, 34.05], [-9.2, 0.94, 33.72], [-9.18, 4.37, 33.09], [-9.17, 2.19, 32.5], [-10.63, 0.55, 32.06], [-10.53, 3.35, 31.25], [-9.08, 4.98, 30.97], [-7.65, 5.37, 29.37], [-12.15, 3.81, 40.79], [-13.63, 5.3, 40.56], [-13.63, 2.54, 39.85], [-12.15, 0.9, 39.41], [-12.15, 4.38, 38.74], [-12.15, 2.2, 38.19], [-13.63, 0.57, 37.74], [-13.63, 3.36, 36.94], [-12.15, 5.0, 36.55], [-12.15, 1.57, 35.92], [-12.16, 3.75, 35.25], [-13.63, 5.4, 34.86], [-13.63, 2.58, 33.99], [-12.17, 0.94, 33.6], [-12.17, 4.38, 32.96], [-12.14, 2.2, 32.29], [-13.63, 0.59, 31.81], [-13.62, 3.4, 31.01], [-12.03, 5.03, 30.73], [-11.67, 1.55, 29.91], [-0.35, 3.81, 40.79], [-1.83, 5.3, 40.56], [-1.83, 2.54, 39.85], [-0.35, 0.9, 39.41], [-0.35, 4.38, 38.74], [-0.35, 2.2, 38.19], [-1.82, 0.57, 37.74], [-1.82, 3.36, 36.94], [-0.35, 5.0, 36.55], [-0.35, 1.57, 35.92], [-0.33, 3.75, 35.25], [-1.81, 5.39, 34.89], [-1.81, 2.57, 34.07], [-0.33, 0.94, 33.61], [-0.32, 4.38, 32.97], [-0.36, 2.2, 32.31], [-1.9, 0.57, 32.08], [-1.94, 3.38, 31.28], [-0.5, 5.05, 30.77], [-0.91, 1.56, 30.08], [-3.3, 3.81, 40.79], [-4.78, 5.3, 40.56], [-4.78, 2.54, 39.85], [-3.3, 0.9, 39.41], [-3.3, 4.38, 38.74], [-3.3, 2.2, 38.19], [-4.78, 0.57, 37.74], [-4.78, 3.36, 36.94], [-3.3, 5.0, 36.55], [-3.3, 1.57, 35.92], [-3.29, 3.75, 35.31], [-4.77, 5.38, 34.93], [-4.78, 2.57, 34.13], [-3.31, 0.94, 33.75], [-3.32, 4.36, 33.13], [-3.34, 2.2, 32.52], [-4.8, 0.57, 32.16], [-4.77, 3.34, 31.3], [-3.45, 4.98, 31.04], [-2.31, -0.34, 29.36]], "largest_force_eV_per_A": 0.055}, "notes_on_the_results": {"warnings": ["Alone, the slab of FeP₂ has states deep in its gap, as a face that isn't fully reconstructed does. Its bare levels, the dipole and the work may therefore be far from a real surface's, and so may the line-up where the crystals hardly bond.", "The joined cell has rearranged, moving an atom of P in FeP₂ by 1.7 Å and an atom of V in V₃B₂ by 2.5 Å, and another search could end elsewhere.", "The crystals have begun to react or mix, and the values include that. These atoms have lost at least half of their shortest bonds to their own crystal, and are bonded to the other: 1 P of FeP₂ (from P to B) and 1 P of FeP₂ (from Fe to B)."]}, "run_times": ["structure search with the learned potential PET-MAD and D3 (253 atoms): 691 s on 16 vCPUs (AMD EPYC).", "r²SCAN+rVV10 potentials and edges of a bulk crystal in our DFT code (6 atoms): 7 s on 16 vCPUs (AMD EPYC).", "HSE06 band edges of a bulk crystal in our DFT code (6 atoms): 6 s on 16 vCPUs (AMD EPYC).", "r²SCAN+rVV10 relaxation of a slab in our DFT code, 8 runs (100 to 253 atoms): 132 to 4,122 s each on 16 vCPUs (Intel Xeon).", "r²SCAN+rVV10 single point of a slab in our DFT code, 3 runs (253 atoms): 320 to 364 s each on 60 vCPUs (Intel Xeon).", "r²SCAN+rVV10 single point of a slab in our DFT code, 4 runs (100 to 153 atoms): 64 to 373 s each on 16 vCPUs (Intel Xeon)."]}